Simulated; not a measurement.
{"material": "F-43m SiC(110) on R-3m NaHF₂(11-20)", "family": "junctions of semiconductors and insulators", "design": {"substrate": "NaHF2", "film": "SiC", "fit": 1}, "method": "One abrupt interface between two stoichiometric slabs in vacuum, at 0 K, with the film strained to the substrate. Indices are on the axes of each space group's standard setting. Each crystal was relaxed beforehand in r²SCAN+rVV10 in VASP. The learned potential PET-MAD ranked its faces and endings, and with D3 chose the arrangement, and but for magnetic metals and some other magnets set the film's thinning and inner displacements and each slab's far face, which DFT holds as they are. r²SCAN+rVV10 in our DFT code (PAW, 480 eV, dipole correction) relaxed up to 6 Å on each side of the interface, and the same atoms of each slab alone, for up to three pairs of endings. The values are those of the pair with the highest work of separation less the cost of its two cuts, which is the potential's less what the bare slabs gain in DFT. Band edges are those of the unstrained bulk crystals in HSE06, plus any spin–orbit shift from r²SCAN in VASP, lined up by the atoms' potentials in each slab's middle, and followed to the interface along any field there.", "check_against_measurements": {"summary": "The valence offsets were compared with published measurements on 103 pairs, whatever face was measured, and the conduction offsets on 40, many of them derived from measured gaps. They were 0.91 and 0.93 eV off (root mean square). Half of the valence offsets were within 0.38 eV, but 19 missed by over 1 eV, and the worst by 3.9 eV. Sorted afterwards, those with a face that is said to be made neutral by a partly filled plane, or with a warning of a field, did no better than predicting no change, and those with a gap of over 6 eV were about 1.2 eV off. The work and the dipole are unchecked. About a fifth of the library was added after this comparison: most of its magnets, ordered alloys and semimetals, every crystal of over 24 atoms, and those with Pr, Nd or a noble gas.", "properties": {"valence offset": {"bar": "missed, with a mean error in a change of 0.92 eV, against a bar of 0.35 and 1.76 for predicting no change", "least_change_taken_as_resolved": "0.95 eV"}, "conduction offset": {"bar": "missed, with a mean error in a change of 0.70 eV, against a bar of 0.35 and 1.42 for predicting no change", "least_change_taken_as_resolved": "0.95 eV"}}}, "known_limit": "Our DFT code often warns that a k-mesh, which is shifted off Γ, lacks the crystal's symmetry. For 107 bulk crystals with that warning, the HSE06 gaps were within 0.1 eV of VASP's. Its effect on the slabs is untested.", "warnings": ["Nothing tests how far the two crystals would react in time, or whether this interface could be grown. Other faces, endings or oxygen contents can give very different values."], "caution": "Some of these results are doubtful; see the notes after them.", "substrate": {"formula": "NaHF2", "space_group": "R-3m", "lattice_lengths_A": [3.359, 3.359, 13.72], "face": "(11-20)", "cells_in_the_ending": 1, "outer_planes_before_relaxing": "NaHF₂, NaHF₂ at 1.7 Å", "on_the_relaxed_bare_face": "each element's outermost atom lies at a depth of 0.0 Å for H, 0.0 Å for F and 0.1 Å for Na", "hse06_gap_eV": 9.41, "r2scan_rvv10_gap_without_spin_orbit_coupling_eV": 7.84, "spin_orbit_coupling_included": false, "bare_ionisation_energy_eV": 9.72, "bare_electron_affinity_eV": 0.31}, "film": {"formula": "SiC", "space_group": "F-43m", "lattice_lengths_A": [4.35, 4.35, 4.35], "face": "(110)", "cells_in_the_ending": 1, "outer_planes_before_relaxing": "SiC, SiC at 1.5 Å", "on_the_relaxed_bare_face": "each element's outermost atom lies at a depth of 0.0 Å for C and 0.2 Å for Si", "note": "The lattice lengths are the unstrained crystal's, and the bare levels the strained film's.", "hse06_gap_eV": 2.22, "r2scan_rvv10_gap_without_spin_orbit_coupling_eV": 1.68, "spin_orbit_coupling_included": false, "bare_ionisation_energy_eV": 6.7, "bare_electron_affinity_eV": 4.47}, "fit": "6 cells of SiC(110) on 3 of NaHF₂(11-20), with [1-10] along [4-40-1], in 79.8 Å² and 276 atoms; the film is strained by +1.9% and −2.4% in the plane and −0.3% along its normal", "values": {"valence_offset_eV": 5.54, "conduction_offset_eV": -1.65, "work_of_separation_J_per_m2": 2.61, "shortest_distance_across_A": 1.09, "interface_dipole_eV": 2.52, "alignment": "straddling (type I), with the lower conduction edge in SiC and the higher valence edge in SiC"}, "standard_errors": {}, "definitions": {"valence_offset_eV": "The film's valence edge less the substrate's.", "conduction_offset_eV": "The film's conduction edge less the substrate's.", "work_of_separation_J_per_m2": "The energy to part the interface into two relaxed slabs, with the film still strained.", "shortest_distance_across_A": "The shortest distance between an atom of the substrate and one of the film.", "interface_dipole_eV": "How far joining raises the film's levels against the substrate's, from where a common vacuum level puts them."}, "search": ["the learned potential PET-MAD, with D3's dispersion, relaxed 32 placings, and has a work of separation of 2.10 J/m² for this one", "NaHF₂ ends, before relaxing and in one cell of its face, in NaHF₂, NaHF₂ at 1.7 Å", "SiC ends, before relaxing and in one cell of its face, in SiC, SiC at 1.5 Å"], "other_endings": [], "bonding": "shortest distance across 1.09 Å (C–H, the film's atom first); contacts within 1.17 times their covalent radii and 0.7 Å of both atoms' shortest: C–H 3.8 per nm² at 1.09–1.10 Å, Si–F 6.3 per nm² at 1.65–1.68 Å, C–Na 2.5 per nm² at 2.56–2.77 Å, Si–Na 1.3 per nm² at 3.07 Å", "structure": {"cell_A": [[-7.239, 5.356, 0.0], [-7.664, -5.356, 0.0], [0.0, 0.0, 50.4]], "symbols": "Na H F F Na H F F Na H F F Na H F F Na H F F Na H F F Na H F F Na H F F Na H F F Na H F F Na H F F Na H F F Na H F F Na H F F Na H F F Na H F F Na H F F Na H F F Na H F F Na H F F Na H F F Na H F F Na H F F Na H F F Na H F F Na H F F Na H F F Na H F F Na H F F Na H F F Na H F F Na H F F Na H F F Si C Si C Si C Si C Si C Si C Si C Si C Si C Si C Si C Si C Si C Si C Si C Si C Si C Si C Si C Si C Si C Si C Si C Si C Si C Si C Si C Si C Si C Si C Si C Si C Si C Si C Si C Si C Si C Si C Si C Si C Si C Si C Si C Si C Si C Si C Si C Si C Si C Si C Si C Si C Si C Si C Si C Si C Si C Si C Si C Si C Si C Si C Si C Si C Si C Si C Si C Si C Si C Si C Si C Si C", "substrate_atoms": 132, "positions_from_the_learned_potential_A": [[-9.93, 0.0, 7.27], [-8.58, 2.68, 7.15], [-7.59, 3.24, 7.17], [-9.57, 2.13, 7.17], [-11.07, 2.68, 8.79], [-7.45, 0.0, 8.92], [-6.41, 0.45, 8.9], [-3.52, -0.44, 8.9], [-9.93, 0.0, 10.6], [-8.59, 2.68, 10.56], [-7.53, 3.11, 10.55], [-9.63, 2.25, 10.56], [-3.83, -2.68, 12.29], [-7.45, 0.0, 12.29], [-6.41, 0.44, 12.29], [-3.53, -0.44, 12.29], [-9.94, 0.0, 13.97], [-8.59, 2.68, 13.97], [-7.54, 3.12, 13.97], [-9.63, 2.23, 13.97], [-3.83, -2.68, 15.65], [-7.45, 0.0, 15.65], [-6.41, 0.44, 15.65], [-3.53, -0.44, 15.65], [-9.94, 0.0, 17.33], [-8.59, 2.68, 17.33], [-7.54, 3.12, 17.33], [-9.63, 2.23, 17.33], [-3.83, -2.68, 19.01], [-7.45, 0.0, 19.01], [-6.41, 0.44, 19.01], [-3.53, -0.44, 19.01], [-9.93, -0.04, 20.72], [-8.66, 2.66, 20.81], [-7.6, 3.08, 20.81], [-9.7, 2.2, 20.83], [-4.28, -2.85, 22.19], [-7.48, 0.09, 22.41], [-6.41, 0.47, 22.28], [-3.51, -0.6, 22.3], [-9.81, 0.32, 24.29], [-9.16, 3.7, 24.48], [-8.47, 3.3, 23.96], [-3.42, -1.22, 25.08], [-4.96, 0.0, 7.27], [-11.28, -2.67, 7.15], [-10.29, -2.12, 7.17], [-4.6, 2.13, 7.17], [-6.1, 2.68, 8.79], [-2.48, 0.0, 8.92], [-1.44, 0.45, 8.9], [-13.45, -0.44, 8.9], [-4.97, 0.0, 10.6], [-11.28, -2.68, 10.56], [-10.23, -2.25, 10.55], [-4.67, 2.25, 10.56], [-6.1, 2.68, 12.29], [-2.48, 0.0, 12.29], [-1.44, 0.44, 12.29], [-13.46, -0.44, 12.29], [-4.97, 0.0, 13.97], [-11.28, -2.68, 13.97], [-10.24, -2.23, 13.97], [-4.67, 2.23, 13.97], [-6.1, 2.68, 15.65], [-2.48, 0.0, 15.65], [-1.44, 0.44, 15.65], [-13.46, -0.44, 15.65], [-4.97, 0.0, 17.33], [-11.28, -2.68, 17.33], [-10.24, -2.23, 17.33], [-4.67, 2.23, 17.33], [-6.1, 2.68, 19.01], [-2.48, 0.0, 19.01], [-1.44, 0.44, 19.01], [-13.46, -0.44, 19.01], [-4.93, 0.08, 20.62], [-11.18, -2.64, 20.87], [-10.14, -2.25, 20.88], [-4.62, 2.32, 20.83], [-6.13, 2.65, 22.48], [-2.53, -0.02, 22.34], [-1.55, 0.55, 22.37], [-13.47, -0.53, 22.62], [-5.21, -0.69, 23.74], [-6.09, 3.11, 25.61], [-11.06, -1.23, 25.04], [-6.04, 0.76, 25.13], [-7.66, -5.35, 7.27], [-6.31, -2.67, 7.15], [-5.32, -2.12, 7.17], [-7.3, -3.23, 7.17], [-8.79, -2.68, 8.79], [-12.42, 0.0, 8.92], [-11.38, 0.45, 8.9], [-8.48, -0.44, 8.9], [-7.66, -5.36, 10.6], [-6.31, -2.68, 10.56], [-5.26, -2.25, 10.55], [-7.36, -3.11, 10.56], [-8.8, -2.68, 12.29], [-12.42, 0.0, 12.29], [-11.37, 0.44, 12.29], [-8.5, -0.44, 12.29], [-7.66, -5.36, 13.97], [-6.32, -2.68, 13.97], [-5.27, -2.23, 13.97], [-7.36, -3.12, 13.97], [-8.8, -2.68, 15.65], [-12.42, 0.0, 15.65], [-11.37, 0.44, 15.65], [-8.5, -0.44, 15.65], [-7.66, -5.36, 17.33], [-6.32, -2.68, 17.33], [-5.27, -2.23, 17.33], [-7.36, -3.12, 17.33], [-8.8, -2.68, 19.01], [-12.42, 0.0, 19.01], [-11.37, 0.44, 19.01], [-8.5, -0.44, 19.01], [-7.28, 5.32, 20.69], [-6.4, -2.65, 20.55], [-5.4, -2.12, 20.47], [-7.38, -3.18, 20.66], [-8.33, -2.53, 22.59], [-12.39, -0.07, 22.62], [-11.36, 0.34, 22.55], [-8.53, -0.29, 22.55], [-7.75, -5.02, 23.96], [-6.19, -2.26, 25.52], [-6.17, -2.64, 23.34], [-8.55, -3.03, 25.01], [-6.64, -2.88, 43.0], [-8.35, -2.68, 43.25], [-9.02, -3.59, 41.78], [-5.84, -1.79, 41.74], [-6.51, -2.7, 40.18], [-8.38, -2.71, 40.2], [-9.02, -3.59, 38.67], [-5.85, -1.81, 38.67], [-6.5, -2.7, 37.14], [-8.37, -2.7, 37.14], [-9.02, -3.59, 35.61], [-5.85, -1.81, 35.61], [-6.5, -2.7, 34.07], [-8.37, -2.7, 34.07], [-9.02, -3.59, 32.54], [-5.85, -1.81, 32.54], [-6.51, -2.69, 31.01], [-8.37, -2.71, 31.0], [-9.04, -3.59, 29.47], [-5.86, -1.81, 29.47], [-6.54, -2.67, 27.93], [-8.38, -2.71, 27.91], [-9.14, -3.68, 26.43], [-5.82, -1.75, 26.42], [-11.46, 0.69, 43.0], [-13.18, 0.89, 43.25], [-13.85, -0.02, 41.78], [-10.67, 1.78, 41.74], [-11.33, 0.87, 40.18], [-13.2, 0.86, 40.2], [-13.85, -0.02, 38.67], [-10.68, 1.76, 38.67], [-11.33, 0.87, 37.14], [-13.2, 0.87, 37.14], [-13.85, -0.02, 35.61], [-10.68, 1.76, 35.61], [-11.33, 0.87, 34.07], [-13.2, 0.87, 34.07], [-13.85, -0.02, 32.54], [-10.68, 1.76, 32.54], [-11.33, 0.87, 31.01], [-13.2, 0.88, 31.02], [-13.86, -0.01, 29.53], [-10.7, 1.76, 29.48], [-11.33, 0.87, 27.91], [-13.18, 0.91, 27.97], [-14.02, -0.17, 26.79], [-10.69, 1.77, 26.43], [-1.6, -1.09, 43.0], [-3.32, -0.89, 43.25], [-3.99, -1.8, 41.78], [-0.8, -0.0, 41.74], [-1.47, -0.91, 40.18], [-3.34, -0.92, 40.2], [-3.98, -1.8, 38.67], [-0.81, -0.02, 38.67], [-1.47, -0.91, 37.14], [-3.34, -0.92, 37.14], [-3.98, -1.81, 35.61], [-0.82, -0.03, 35.61], [-1.47, -0.91, 34.07], [-3.34, -0.92, 34.07], [-3.98, -1.81, 32.54], [-0.82, -0.03, 32.54], [-1.48, -0.91, 31.01], [-3.34, -0.92, 31.01], [-3.99, -1.8, 29.48], [-0.82, -0.03, 29.48], [-1.48, -0.9, 27.92], [-3.34, -0.91, 27.94], [-3.99, -1.89, 26.5], [-0.82, -0.02, 26.41], [-9.05, -1.09, 43.0], [-10.77, -0.89, 43.25], [-11.44, -1.8, 41.78], [-8.25, -0.0, 41.74], [-8.92, -0.91, 40.18], [-10.79, -0.92, 40.2], [-11.43, -1.8, 38.67], [-8.27, -0.02, 38.67], [-8.92, -0.91, 37.14], [-10.79, -0.92, 37.14], [-11.44, -1.81, 35.61], [-8.27, -0.03, 35.61], [-8.92, -0.91, 34.07], [-10.79, -0.92, 34.07], [-11.44, -1.81, 32.54], [-8.27, -0.03, 32.54], [-8.92, -0.92, 31.01], [-10.79, -0.92, 31.0], [-11.43, -1.81, 29.47], [-8.29, -0.03, 29.48], [-8.93, -0.93, 27.9], [-10.8, -0.92, 27.92], [-11.46, -1.95, 26.47], [-8.28, -0.01, 26.44], [-6.43, 2.48, 43.0], [-8.14, 2.68, 43.25], [-8.81, 1.77, 41.78], [-5.63, 3.57, 41.74], [-6.29, 2.66, 40.18], [-8.16, 2.65, 40.2], [-8.81, 1.77, 38.67], [-5.64, 3.55, 38.67], [-6.29, 2.66, 37.14], [-8.16, 2.65, 37.14], [-8.81, 1.77, 35.61], [-5.64, 3.54, 35.61], [-6.29, 2.66, 34.07], [-8.16, 2.65, 34.07], [-8.81, 1.77, 32.54], [-5.64, 3.54, 32.54], [-6.3, 2.66, 31.02], [-8.17, 2.66, 31.02], [-8.83, 1.76, 29.53], [-5.65, 3.55, 29.49], [-6.3, 2.63, 28.01], [-8.15, 2.68, 27.98], [-8.97, 1.57, 26.76], [-5.63, 3.56, 26.49], [-4.01, 0.69, 43.0], [-5.73, 0.89, 43.25], [-6.4, -0.02, 41.78], [-3.21, 1.78, 41.74], [-3.88, 0.87, 40.18], [-5.75, 0.86, 40.2], [-6.4, -0.02, 38.67], [-3.23, 1.76, 38.67], [-3.88, 0.87, 37.14], [-5.75, 0.87, 37.14], [-6.4, -0.02, 35.61], [-3.23, 1.76, 35.61], [-3.88, 0.87, 34.07], [-5.75, 0.87, 34.07], [-6.4, -0.02, 32.54], [-3.23, 1.76, 32.54], [-3.88, 0.88, 31.01], [-5.75, 0.87, 31.01], [-6.42, -0.02, 29.49], [-3.24, 1.76, 29.48], [-3.88, 0.89, 27.89], [-5.75, 0.86, 27.96], [-6.5, -0.02, 26.49], [-3.25, 1.74, 26.44]], "relaxed_positions_A": [[-9.93, 0.0, 7.27], [-8.58, 2.68, 7.15], [-7.59, 3.24, 7.17], [-9.57, 2.13, 7.17], [-11.07, 2.68, 8.79], [-7.45, 0.0, 8.92], [-6.41, 0.45, 8.9], [-3.52, -0.44, 8.9], [-9.93, 0.0, 10.6], [-8.59, 2.68, 10.56], [-7.53, 3.11, 10.55], [-9.63, 2.25, 10.56], [-3.83, -2.68, 12.29], [-7.45, 0.0, 12.29], [-6.41, 0.44, 12.29], [-3.53, -0.44, 12.29], [-9.94, 0.0, 13.97], [-8.59, 2.68, 13.97], [-7.54, 3.12, 13.97], [-9.63, 2.23, 13.97], [-3.83, -2.68, 15.65], [-7.45, 0.0, 15.65], [-6.41, 0.44, 15.65], [-3.53, -0.44, 15.65], [-9.94, 0.0, 17.33], [-8.59, 2.68, 17.33], [-7.54, 3.12, 17.33], [-9.63, 2.23, 17.33], [-3.83, -2.68, 19.01], [-7.45, 0.0, 19.01], [-6.41, 0.44, 19.01], [-3.53, -0.44, 19.01], [-9.93, -0.01, 20.7], [-8.62, 2.67, 20.79], [-7.57, 3.09, 20.8], [-9.67, 2.24, 20.79], [-4.09, -2.75, 22.37], [-7.5, 0.1, 22.33], [-6.44, 0.49, 22.21], [-3.43, -0.47, 22.29], [-9.83, 0.18, 24.26], [-8.51, 4.73, 25.51], [-8.45, 2.39, 25.03], [-3.59, -1.26, 25.0], [-4.96, 0.0, 7.27], [-11.28, -2.67, 7.15], [-10.29, -2.12, 7.17], [-4.6, 2.13, 7.17], [-6.1, 2.68, 8.79], [-2.48, 0.0, 8.92], [-1.44, 0.45, 8.9], [-13.45, -0.44, 8.9], [-4.97, 0.0, 10.6], [-11.28, -2.68, 10.56], [-10.23, -2.25, 10.55], [-4.67, 2.25, 10.56], [-6.1, 2.68, 12.29], [-2.48, 0.0, 12.29], [-1.44, 0.44, 12.29], [-13.46, -0.44, 12.29], [-4.97, 0.0, 13.97], [-11.28, -2.68, 13.97], [-10.24, -2.23, 13.97], [-4.67, 2.23, 13.97], [-6.1, 2.68, 15.65], [-2.48, 0.0, 15.65], [-1.44, 0.44, 15.65], [-13.46, -0.44, 15.65], [-4.97, 0.0, 17.33], [-11.28, -2.68, 17.33], [-10.24, -2.23, 17.33], [-4.67, 2.23, 17.33], [-6.1, 2.68, 19.01], [-2.48, 0.0, 19.01], [-1.44, 0.44, 19.01], [-13.46, -0.44, 19.01], [-4.91, 0.06, 20.65], [-11.22, -2.65, 20.82], [-10.16, -2.25, 20.83], [-4.64, 2.32, 20.79], [-6.12, 2.65, 22.52], [-2.44, 0.05, 22.44], [-1.37, 0.52, 22.53], [-13.42, -0.52, 22.51], [-5.27, -0.68, 23.71], [-6.22, 3.02, 25.55], [-11.21, -1.3, 24.92], [-6.09, 0.73, 25.09], [-7.66, -5.35, 7.27], [-6.31, -2.67, 7.15], [-5.32, -2.12, 7.17], [-7.3, -3.23, 7.17], [-8.79, -2.68, 8.79], [-12.42, 0.0, 8.92], [-11.38, 0.45, 8.9], [-8.48, -0.44, 8.9], [-7.66, -5.36, 10.6], [-6.31, -2.68, 10.56], [-5.26, -2.25, 10.55], [-7.36, -3.11, 10.56], [-8.8, -2.68, 12.29], [-12.42, 0.0, 12.29], [-11.37, 0.44, 12.29], [-8.5, -0.44, 12.29], [-7.66, -5.36, 13.97], [-6.32, -2.68, 13.97], [-5.27, -2.23, 13.97], [-7.36, -3.12, 13.97], [-8.8, -2.68, 15.65], [-12.42, 0.0, 15.65], [-11.37, 0.44, 15.65], [-8.5, -0.44, 15.65], [-7.66, -5.36, 17.33], [-6.32, -2.68, 17.33], [-5.27, -2.23, 17.33], [-7.36, -3.12, 17.33], [-8.8, -2.68, 19.01], [-12.42, 0.0, 19.01], [-11.37, 0.44, 19.01], [-8.5, -0.44, 19.01], [-7.25, 5.34, 20.75], [-6.33, -2.65, 20.63], [-5.3, -2.17, 20.57], [-7.35, -3.14, 20.64], [-8.52, -2.53, 22.51], [-12.32, -0.08, 22.49], [-11.32, 0.37, 22.45], [-8.54, -0.3, 22.45], [-7.17, -4.46, 23.88], [-6.35, -2.3, 25.5], [-6.2, -2.63, 23.21], [-8.62, -3.04, 24.96], [-6.75, -2.92, 42.95], [-8.47, -2.72, 43.2], [-9.14, -3.64, 41.73], [-5.96, -1.84, 41.69], [-6.62, -2.75, 40.13], [-8.49, -2.75, 40.15], [-9.14, -3.63, 38.62], [-5.97, -1.85, 38.62], [-6.62, -2.74, 37.09], [-8.49, -2.75, 37.09], [-9.14, -3.64, 35.56], [-5.97, -1.86, 35.56], [-6.62, -2.74, 34.02], [-8.49, -2.75, 34.02], [-9.14, -3.64, 32.49], [-5.97, -1.86, 32.49], [-6.62, -2.73, 30.95], [-8.49, -2.75, 30.95], [-9.15, -3.62, 29.41], [-5.97, -1.85, 29.42], [-6.64, -2.71, 27.89], [-8.48, -2.75, 27.85], [-9.24, -3.65, 26.39], [-5.95, -1.79, 26.39], [-11.58, 0.65, 42.95], [-13.3, 0.85, 43.2], [-13.96, -0.06, 41.73], [-10.78, 1.73, 41.69], [-11.45, 0.83, 40.13], [-13.32, 0.82, 40.15], [-13.96, -0.06, 38.62], [-10.79, 1.72, 38.62], [-11.44, 0.83, 37.09], [-13.31, 0.82, 37.09], [-13.96, -0.07, 35.56], [-10.8, 1.71, 35.56], [-11.44, 0.83, 34.02], [-13.31, 0.82, 34.02], [-13.96, -0.07, 32.49], [-10.8, 1.71, 32.49], [-11.43, 0.83, 30.95], [-13.31, 0.83, 30.97], [-13.97, -0.07, 29.48], [-10.8, 1.7, 29.42], [-11.41, 0.83, 27.83], [-13.3, 0.86, 27.92], [-14.05, -0.22, 26.72], [-10.8, 1.7, 26.36], [-1.72, -1.14, 42.95], [-3.43, -0.94, 43.2], [-4.1, -1.85, 41.73], [-0.92, -0.05, 41.69], [-1.58, -0.96, 40.13], [-3.45, -0.97, 40.15], [-4.1, -1.85, 38.62], [-0.93, -0.07, 38.62], [-1.58, -0.96, 37.09], [-3.45, -0.97, 37.09], [-4.1, -1.85, 35.56], [-0.93, -0.07, 35.56], [-1.58, -0.96, 34.02], [-3.45, -0.97, 34.02], [-4.1, -1.85, 32.49], [-0.93, -0.07, 32.49], [-1.59, -0.96, 30.96], [-3.45, -0.97, 30.95], [-4.1, -1.86, 29.41], [-0.93, -0.06, 29.43], [-1.61, -0.98, 27.93], [-3.45, -0.96, 27.86], [-4.11, -1.96, 26.4], [-0.89, -0.03, 26.35], [-9.17, -1.14, 42.95], [-10.88, -0.94, 43.2], [-11.55, -1.85, 41.73], [-8.37, -0.05, 41.69], [-9.03, -0.96, 40.13], [-10.9, -0.97, 40.15], [-11.55, -1.85, 38.62], [-8.38, -0.07, 38.62], [-9.03, -0.96, 37.09], [-10.9, -0.97, 37.09], [-11.55, -1.85, 35.56], [-8.38, -0.07, 35.56], [-9.03, -0.96, 34.02], [-10.9, -0.97, 34.02], [-11.55, -1.85, 32.49], [-8.38, -0.07, 32.49], [-9.03, -0.96, 30.95], [-10.9, -0.97, 30.95], [-11.54, -1.86, 29.41], [-8.39, -0.08, 29.42], [-9.04, -0.95, 27.82], [-10.92, -0.97, 27.85], [-11.56, -1.98, 26.39], [-8.4, -0.05, 26.38], [-6.54, 2.43, 42.95], [-8.26, 2.63, 43.2], [-8.93, 1.72, 41.73], [-5.74, 3.52, 41.69], [-6.41, 2.61, 40.13], [-8.28, 2.6, 40.15], [-8.92, 1.72, 38.62], [-5.76, 3.5, 38.62], [-6.41, 2.61, 37.09], [-8.28, 2.61, 37.09], [-8.93, 1.72, 35.56], [-5.76, 3.5, 35.56], [-6.41, 2.61, 34.02], [-8.28, 2.61, 34.02], [-8.93, 1.72, 32.49], [-5.76, 3.5, 32.49], [-6.41, 2.61, 30.97], [-8.28, 2.61, 30.95], [-8.94, 1.71, 29.43], [-5.75, 3.5, 29.44], [-6.43, 2.57, 27.95], [-8.27, 2.62, 27.89], [-9.0, 1.64, 26.43], [-5.74, 3.51, 26.41], [-4.13, 0.65, 42.95], [-5.84, 0.85, 43.2], [-6.51, -0.06, 41.73], [-3.33, 1.73, 41.69], [-4.0, 0.83, 40.13], [-5.87, 0.82, 40.15], [-6.51, -0.06, 38.62], [-3.34, 1.72, 38.62], [-3.99, 0.83, 37.09], [-5.86, 0.82, 37.09], [-6.51, -0.07, 35.56], [-3.34, 1.71, 35.56], [-3.99, 0.83, 34.02], [-5.86, 0.82, 34.02], [-6.51, -0.07, 32.49], [-3.34, 1.71, 32.49], [-3.99, 0.83, 30.95], [-5.86, 0.82, 30.96], [-6.52, -0.06, 29.43], [-3.35, 1.71, 29.42], [-3.98, 0.84, 27.83], [-5.85, 0.82, 27.89], [-6.63, -0.07, 26.44], [-3.34, 1.7, 26.36]], "largest_force_eV_per_A": 0.201}, "notes_on_the_results": {"warnings": ["Alone, the slab of SiC has states deep in its gap, as a face that isn't fully reconstructed does. Its bare levels, the dipole and the work may therefore be far from a real surface's, and so may the line-up where the crystals hardly bond.", "The joined cell has rearranged, moving an atom of H in NaHF₂ by 3.0 Å, and another search could end elsewhere.", "The crystals have begun to react or mix, and the values include that. These atoms have lost at least half of their shortest bonds to their own crystal, and are bonded to the other: 3 H of NaHF₂ (from F to C) and 5 F of NaHF₂ (from H to Si)."]}, "run_times": ["structure search with the learned potential PET-MAD and D3 (276 atoms): 1,097 s on 16 vCPUs (AMD EPYC).", "r²SCAN+rVV10 potentials and edges of a bulk crystal in our DFT code, 2 runs (2 to 4 atoms): 4 to 6 s each on 16 vCPUs (AMD EPYC, Intel Xeon).", "HSE06 band edges of a bulk crystal in our DFT code, 2 runs (2 to 4 atoms): 8 to 9 s each on 16 vCPUs (Intel Xeon).", "r²SCAN+rVV10 relaxation of a slab in our DFT code, 4 runs (132 to 276 atoms): 49 to 1,108 s each on 16 vCPUs (AMD EPYC, Intel Xeon).", "r²SCAN+rVV10 single point of a slab in our DFT code, 3 runs (132 to 276 atoms): 78 to 393 s each on 16 vCPUs (AMD EPYC)."]}